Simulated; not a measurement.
{"property": "local vibrational modes of a defect", "host": "silicon", "formula": "Si", "defect": "C on a site of Si paired with Sb on a site of Si", "symbol": "C_Si–Sb_Si", "charge": "-1", "space_group_of_the_host": "Fd-3m", "series": ["Local modes of C on a site of Si paired with another defect, in silicon", "Local modes of C_Si–Sb_Si in silicon, by charge", "Local modes of C_Si–Sb_Si(-1) across hosts"], "method": "Every value is calculated by DFT, and not measured, in the plane-wave PAW program VASP 6.6.1, and is in the meta-GGA r²SCAN unless it's under another method's name. The cell has 216 sites, on the lattice of r²SCAN in our DFT code, with one mean-value k-point, a cutoff of 500 eV and the PAW files C_GW_new, Sb_GW and Si. Its charge has a uniform background, and its forces no correction for that. Each run began with a rough one in PBEsol, from neutral atoms, whose mismatch in charge can set off a BRMIX warning there. The form and spin that it starts from were the lowest at this charge in HSE06, in a search of many sites, shapes and spins in our DFT code, on an earlier build, in which this charge is stable for some Fermi levels. That leaves out states whose carrier spreads into the host's bands. Such a search misses a lower form in about 4% of cases. r²SCAN relaxed that start, and moved the light atom (C#1) by ±0.02 Å along three axes. The other force constants began as the perfect supercell's in r²SCAN, with guessed springs for new bonds. Those that a local mode needs were then calculated, by further moves along it, until at least 95% of it lay along calculated moves. That analysis is by our own code. To compare methods, r²SCAN, the screened hybrid HSE06 and the GGAs PBEsol and RPBE were each set to relax the defect in a cell of 64 sites with one k-point, and to move it there along the highest of those modes, up to three (only the highest of a degenerate set), allowing for a small change in their shape. All keep that one lattice. Each method's own would change its values. There is no dispersion term, spin–orbit coupling, temperature or zero-point expansion of the lattice.", "lab_check": "For modes of heavier atoms, r²SCAN passed a check against 45 measured lines in semiconductors, with none in an oxide. It found no mode for one. Its harmonic values of the rest were 2.0% off on average and 9% at worst, and its changes between defects in one host were 8% off, with the right sign in 269 of the 270 that were over 3%. HSE06 was about 2% off, and PBEsol and RPBE 3 to 4% too low. Over both H and heavier atoms, 45 isotope shifts were 4.6% off. Most of the measured lines were read in abstracts, reviews and tables, and no mode in a gap of the host's bands was among them.", "known_error": "In four defects in silicon, a 2×2×2 k-mesh changed the local modes in this cell by at most 1.3%. But it changed the two of H beside Pt by 6% and 25%, and H beside Ag didn't converge on it, so a defect with a deep level and a soft bond can be much further off. Harder PAW files at 950 eV changed 115 defects' modes by 0.5% on average and 7% at most. Moving every atom changed three defects' by at most 0.2%. A mode near a band's edge can count as local in one cell and not in another, and one can be missed if it's weakly localised, above all in a gap, or if it lies mostly on a displaced neighbour. Under 1,000 cm⁻¹ HSE06's values, which come from its forces, are now and then rough. ", "definitions": "A local mode here lies outside the perfect crystal's phonon bands (over 1% above their top, or in a gap and 2.5% clear of them), and has at least 30% of its kinetic energy on the light atoms and their neighbours. The defect's other atoms may have modes of their own, which are given apart, and only where they were calculated and lie over 2% above the bands. The point group is that of the atoms within about 3 Å of the defect, to 0.05 Å. Modes that it makes degenerate are given as one, at their mean, since the cell's shape and its k-points can split them, and can lower the point group too. Wavenumbers are harmonic unless they're called anharmonic, and are for each element's commonest isotope. Whether a mode shows in infrared absorption or Raman scattering isn't calculated. A light atom's force constants and own wavenumbers are with every other atom held, along its three principal axes, and aren't lines of a spectrum. Its quartiles are those of the wavenumbers among which its kinetic energy along that axis is shared once all atoms move. Inside the host's bands these are rough, since they rest mostly on the perfect crystal's force constants, and are no sharp lines. A small v is a vacancy.", "notes": ["In the search this charge was stable over less than 0.15 eV of Fermi levels in HSE06 and not stable in r²SCAN, so it may not occur in equilibrium."], "structure_in_r²SCAN": {"shape": "One C lies 0.73 Å from a 4-fold site of Si, with 3 Si at 1.88 to 1.89 Å. One Sb lies on a 4-fold site of Si, with 3 Si at 2.56 to 2.58 Å and 1 C at 2.91 Å. Those two atoms are 2.91 Å apart.", "point_group": "Cs, but within 0.15 Å of C3v", "atoms_Å": {"C#1": "0.000 0.000 0.000", "Si#2": "0.836 -0.855 -1.445", "Si#3": "0.838 1.444 0.856", "Si#4": "-1.464 -0.847 0.846", "Sb#5": "-1.729 1.652 -1.655"}, "largest_force_left_eV/Å": 0.004}, "electrons_in_r²SCAN": {"net_spin_μB": 0, "least_gap_within_one_spin_at_the_k_point_eV": 0.45, "energies_of_other_net_spins_above_it_unrelaxed_with_64_sites_and_one_k_point_eV": {"2 μB": 0.49}}, "top_of_the_host's_phonon_bands_in_r²SCAN": "519 cm⁻¹, from the force constants of a perfect cell of 216 sites.", "local_modes": [{"r²SCAN_wavenumber_cm⁻¹": 776, "degeneracy": 1, "lies": "49% above the host's phonon bands", "shares_of_its_kinetic_energy": {"C#1": 0.81, "Si#3": 0.09, "Si#2": 0.09}, "moves_for_a_longest_of_1": {"C#1": "0.00 -0.71 -0.71", "Si#2": "-0.08 0.12 0.17", "Si#3": "0.08 0.17 0.12"}, "changes_of_bonds_with_those_moves": {"C#1–Si#2": -1.08, "C#1–Si#3": 1.09}, "direction_of_C#1's_move": "0° from a ⟨110⟩ direction", "isotopes_in_r²SCAN": [{"change": "¹³C in place of ¹²C at C#1", "wavenumber_cm⁻¹": 751, "shift_cm⁻¹": -24.5}], "by_method_with_64_sites_and_one_k_point_cm⁻¹": {"r²SCAN": 786, "HSE06": 804, "PBEsol": 757, "RPBE": 763}, "methods'_range_as_%_of_their_mean": 6.0}, {"r²SCAN_wavenumber_cm⁻¹": 750, "degeneracy": 1, "lies": "44% above the host's phonon bands", "shares_of_its_kinetic_energy": {"C#1": 0.8, "Si#4": 0.11, "Si#2": 0.04, "Si#3": 0.04}, "moves_for_a_longest_of_1": {"C#1": "0.83 0.39 -0.40", "Si#2": "-0.09 0.03 0.11", "Si#3": "-0.10 -0.11 -0.03", "Si#4": "-0.18 -0.11 0.12"}, "changes_of_bonds_with_those_moves": {"C#1–Si#2": -0.64, "C#1–Si#3": -0.63, "C#1–Si#4": 1.24}, "direction_of_C#1's_move": "21° from a ⟨111⟩ direction", "isotopes_in_r²SCAN": [{"change": "¹³C in place of ¹²C at C#1", "wavenumber_cm⁻¹": 727, "shift_cm⁻¹": -23.5}, {"change": "³⁰Si in place of ²⁸Si at Si#4", "wavenumber_cm⁻¹": 747, "shift_cm⁻¹": -2.8}], "by_method_with_64_sites_and_one_k_point_cm⁻¹": {"r²SCAN": 710, "HSE06": 729, "PBEsol": 672, "RPBE": 679}, "methods'_range_as_%_of_their_mean": 8.1}], "light_atoms_in_r²SCAN": [{"atom": "C#1", "neighbours_Å": {"Si#2": 1.876, "Si#3": 1.876, "Si#4": 1.891}, "principal_axes": [{"axis": "0.00 0.71 0.71", "force_constant_eV/Å²": 22.0, "own_wavenumber_cm⁻¹": 707, "quartiles_cm⁻¹": [780, 780, 780]}, {"axis": "0.83 0.39 -0.40", "force_constant_eV/Å²": 20.6, "own_wavenumber_cm⁻¹": 683, "quartiles_cm⁻¹": [750, 750, 750]}, {"axis": "-0.56 0.59 -0.59", "force_constant_eV/Å²": 2.93, "own_wavenumber_cm⁻¹": 258, "quartiles_cm⁻¹": [230, 260, 260]}]}], "bonds_by_method_with_64_sites_and_one_k_point_Å": {"mean from C#1 to Si#2, Si#3 and Si#4": {"r²SCAN": 1.892, "HSE06": 1.884, "PBEsol": 1.913, "RPBE": 1.911}}, "host_crystal": {"primitive_cell_Å": ["0.0000 2.7221 -2.7221", "-2.7221 -2.7221 0.0000", "0.0000 2.7221 2.7221"], "supercell_matrices": {"216 sites": [[-3, -6, -3], [-3, 0, 3], [-3, 0, -3]], "64 sites": [[-2, -4, -2], [-2, 0, 2], [-2, 0, -2]]}}, "run_times": ["r²SCAN relaxation, force constants and local modes, in VASP, in the main cell (216 atoms): 2,461 s on 32 vCPUs (Intel Xeon).", "r²SCAN relaxation and displacements, in VASP, in the small cell (64 atoms): 398 s on 16 vCPUs (Intel Xeon).", "HSE06 relaxation and displacements, in VASP, in the small cell (64 atoms): 1,025 s on 16 vCPUs (AMD EPYC).", "PBEsol relaxation and displacements, in VASP, in the small cell (64 atoms): 189 s on 16 vCPUs (AMD EPYC).", "RPBE relaxation and displacements, in VASP, in the small cell (64 atoms): 105 s on 16 vCPUs (AMD EPYC).", "r²SCAN single point at another spin, in VASP, in the small cell (64 atoms): 49 s on 16 vCPUs (AMD EPYC)."]}